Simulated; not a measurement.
{"film": "amorphous In–Ga–Zn oxide (In:Ga:Zn = 2:1:1)", "defect": "an added H₂ molecule", "series": "H₂ molecules in amorphous In–Ga–Zn oxide (In:Ga:Zn = 2:1:1), from site to site", "method": "Plane-wave PAW DFT in our DFT code, at the one k-point (¼, ¼, ¼) and at the film's own fixed lattice. r²SCAN found the structures, with the middle of a smooth cutoff at 330 eV in the searches and then at 540 eV. HSE06, DD-PBE0 and HISS are single points at those structures, at 510 eV. DD-PBE0 has 1/ε∞ = 0.267 of exact exchange, by the film's calculated ε∞, and HISS is a double range-separated hybrid. An even number of electrons was relaxed without spin, and then tested for a lower magnetic state in r²SCAN, but in the hybrids only at saddles with a narrow gap. \"HSE06, relaxed\" is no single point, but has each structure converged again in HSE06. At each charge DFT relaxed starting structures about the site, and for a full shell that stayed there a learned potential proposed more. The lowest form at the site was taken, which needn't be the lowest in the cell. Where hops were searched, it then settled, step by step, into any lower minimum that it reaches with its electrons kept, either over less than 0.2 eV or, if that minimum is no hop away, by a way no higher than its lowest hop. Values are for the settled form unless they say otherwise. Only intact H₂ was searched, and a split pair may lie lower. Its turning is treated as a harmonic vibration, which is crude in a wide void. A hop moves an O or H by over 1.5 Å to another site, or changes what an H is bonded to. It keeps any trapped electrons at every minimum and saddle on its way, and in r²SCAN has a barrier back of at least 0.15 eV. Its barrier is r²SCAN's highest saddle over the start, with no zero-point energy or correction for images. Where it has several, those within 0.1 eV of that one were tested too, and some lower ones, as where its prefactor is large. Its rate adds the waiting time over any of them that lengthens the wait by a quarter or more in some method. An untested one may still be the slowest. A rate is along that one way, and counts no time in any minimum but the start. A hop's end may fall further. A single hop may be undone, so these aren't the activation energies of diffusion. Climbing-image nudged elastic bands (NEBs) ran towards the likeliest neighbouring minima. A saddle was sought at each hump, and any that converged was relaxed down both sides, until saddles, or NEBs with no hump, joined the two ends, or a few rounds had run. The lowest hops found are given, with each sort of end in turn. Rates are from harmonic transition-state theory with quantum modes and no thermal expansion, times Skodje and Truhlar's tunnelling factor for a parabolic barrier. A prefactor is one saddle's rate divided by exp(−barrier/kT), so it includes the zero-point energy, which the barrier leaves out. Every method's rate has r²SCAN's prefactor, in which any other mode within 15 cm⁻¹ of zero counts as 15. The modes are the whole cell's, at the lower cutoff. Structures and charges are r²SCAN's. In, Ga and Zn count as bonded to O within 2.65, 2.35 and 2.5 Å, and to H within 2.45, 2.2 and 2.25. A bond to O is broken or made if it passes that by 0.15 Å on both sides. Coordinates are in Å from the O, the vacant site, the H or the middle of two H.", "film's_making": "The film is modelled by 8 cubic, periodic and stoichiometric cells of 171 atoms, with no surface and no hydrogen of their own. A learned potential cooled each from a melt, at 10 K/ps from 1,900 to 700 K, at no pressure. r²SCAN relaxed the cells to zero pressure, though a cube keeps a shear stress of about 1 GPa, and aged them: it put a vacancy (neutral, and +2) or a proton at each O, or a hydride beside each metal atom, relaxed, undid that and relaxed again, and kept any form that was over 0.04 eV lower with no O–O or metal–metal bond. A wider search can still find lower ones. A sputtered or ALD film isn't made so, and its structure may differ.", "known_errors": "At 34 sites r²SCAN's search was repeated with twice the effort and another seed. Of their 50 lowest barriers, 37 stayed within 0.05 eV. The rest moved by a median of 24%, and three several-fold, mostly as the defect began in another form. At the full cutoff and with opposite finite differences, 12 hops' r²SCAN prefactors moved by 0.08 of a decade (root mean square; 20%), but the harmonic approximation itself wasn't tested. Converged again in cells eight times as large, in r²SCAN at the lower cutoff, 61 barriers moved by 0.10 eV (root mean square; 12% of their mean), and most where the defect rearranges the film widely. Nine more had saddles whose filled level lay over r²SCAN's conduction edge or within 0.3 eV of it, and at least four of those ionised. Even with their electrons kept at the defect, the nine fell by 25% on average (17% in HSE06 at those structures), and two by over 75%. At the same structures, 31 r²SCAN barriers differed in VASP by 0.05 eV (root mean square; 6%). Against the RPA at the same structures, 36 barriers of defects with H were on average 12% lower in r²SCAN, and 7 to 8% in HSE06 and DD-PBE0, while HISS's scattered by 12%. For 24 of bare vacancies, the root mean square difference was 5% in HSE06 and DD-PBE0, 10% in r²SCAN and 14% in HISS.", "lab_check": "We found no measured barrier or rate that is known to be this defect's, so these values are unchecked. Models of films' anneals and transistors' drift that were built on like calculations have missed their tests against measurements.", "cell": {"atoms": "In36 Ga18 Zn18 O99", "side_Å": 13.07, "film's_density_g/cm³": 6.1}, "site": "cell 1, site 86, an O that was chosen beside its cell's widest void", "charges": [{"charge": "0", "start": {"hydrogen_is": "H₂", "hydrogen": [{"nearest_O_Å": 2.386, "other_H_Å": 0.75, "Bader_charge_e": -0.03}, {"nearest_O_Å": 2.225, "other_H_Å": 0.75, "Bader_charge_e": 0.01}]}, "search": "33 relaxations at neighbouring places, 28 NEBs and 31 saddles", "hops": [{"hop": "from H₂ to one H on metal and a hydroxyl", "saddles_on_the_way": 1, "H_moves_Å": [2.84, 2.25], "film's_change": {"furthest_move": "O by 0.86 Å", "move_over_0.5_Å": "2 O", "bonds_broken": "1 In–O", "bonds_made": "1 In–O"}, "saddle": {"its_unstable_mode_moves_most": "H", "hydrogen": [{"nearest_O_Å": 2.233, "its_metals": "Zn at 1.68 Å (3 O)", "other_H_Å": 0.894, "Bader_charge_e": -0.34}, {"nearest_O_Å": 1.348, "next_O_Å": 2.67, "between_those_O_Å": 3.06, "nearest_O's_metals": "In at 2.13 Å (5 O), In at 2.17 Å (6 O), In at 2.22 Å (6 O)", "other_H_Å": 0.894, "Bader_charge_e": 0.35}], "atoms_within_3.5_Å_of_the_moving_H_xyz": "H 0.00 0.00 0.00; H 0.75 -0.12 0.48; O -1.09 0.42 -0.67; Zn 1.52 -1.62 0.48; In -0.16 0.34 -2.59; O -1.27 0.03 2.35; In -1.07 2.54 -0.01; In -2.67 -0.11 0.72; O 0.96 2.62 0.29; O 0.84 -2.10 2.21; Ga -0.93 -1.81 2.49; O 3.10 -0.84 -0.19; O 0.07 2.43 -2.10; O 0.13 -1.95 -2.80; O -2.31 -2.16 1.30", "imaginary_wavenumber_cm⁻¹": 489}, "end": {"hydrogen_is": "one H on metal and a hydroxyl", "hydrogen": [{"nearest_O_Å": 2.327, "its_metals": "Zn at 1.69 Å (3 O), In at 1.97 Å (5 O)", "other_H_Å": 1.576, "Bader_charge_e": -0.45}, {"nearest_O_Å": 0.978, "next_O_Å": 2.42, "between_those_O_Å": 2.81, "nearest_O's_metals": "In at 2.14 Å (5 O), In at 2.15 Å (6 O), In at 2.54 Å (5 O)", "other_H_Å": 1.576, "Bader_charge_e": 0.57}]}, "end_over_the_start_eV": {"r²SCAN": 0.02, "HSE06": 0.02, "DD-PBE0": 0.02, "HISS": 0.08, "HSE06, relaxed": 0.01}, "barrier_eV": {"r²SCAN": 0.27, "HSE06": 0.28, "DD-PBE0": 0.29, "HISS": 0.37, "HSE06, relaxed": 0.28}, "barrier's_range_across_methods": {"eV": 0.1, "percent_of_their_mean": 35}, "zero-point_change_eV": -0.03, "rates": {"100 °C": {"prefactor_THz": 18.0, "log10_of_the_rate_per_second": {"r²SCAN": 9.6, "HSE06": 9.5, "DD-PBE0": 9.3, "HISS": 8.2, "HSE06, relaxed": 9.5}, "range_in_decades": 1.4, "H's_rate_over_D's": 1.9}, "250 °C": {"prefactor_THz": 11.0, "log10_of_the_rate_per_second": {"r²SCAN": 10.5, "HSE06": 10.4, "DD-PBE0": 10.2, "HISS": 9.5, "HSE06, relaxed": 10.4}, "range_in_decades": 1.0, "H's_rate_over_D's": 1.9}, "400 °C": {"prefactor_THz": 8.5, "log10_of_the_rate_per_second": {"r²SCAN": 10.9, "HSE06": 10.8, "DD-PBE0": 10.7, "HISS": 10.1, "HSE06, relaxed": 10.8}, "range_in_decades": 0.8, "H's_rate_over_D's": 1.8}}}, {"hop": "from H₂ to one H on metal and a hydroxyl", "saddles_on_the_way": 1, "H_moves_Å": [1.49, 2.46], "film's_change": {"furthest_move": "O by 0.81 Å", "move_over_0.5_Å": "2 O", "bonds_broken": "1 In–O", "bonds_made": "1 In–O and 1 Ga–O"}, "saddle": {"its_unstable_mode_moves_most": "H", "hydrogen": [{"nearest_O_Å": 1.29, "next_O_Å": 2.5, "between_those_O_Å": 2.89, "nearest_O's_metals": "Ga at 2.00 Å (4 O), In at 2.14 Å (6 O), In at 2.23 Å (6 O)", "other_H_Å": 0.962, "Bader_charge_e": 0.4}, {"nearest_O_Å": 2.249, "its_metals": "Zn at 1.69 Å (3 O)", "other_H_Å": 0.962, "Bader_charge_e": -0.37}], "atoms_within_3.5_Å_of_the_moving_H_xyz": "H 0.00 0.00 0.00; H 0.69 -0.02 -0.67; O -1.00 0.00 0.81; Zn 1.57 -1.45 -0.83; Ga -0.88 -1.97 1.07; O 0.89 -2.18 0.83; O -1.29 0.70 -2.04; In -2.69 -0.06 -0.65; In -0.77 1.49 2.34; O 1.17 2.62 -1.04; In -0.87 2.62 -1.32; O -2.29 -2.12 -0.09; O 0.72 0.33 3.28; O -1.40 3.09 0.84", "imaginary_wavenumber_cm⁻¹": 773}, "end": {"hydrogen_is": "one H on metal and a hydroxyl", "hydrogen": [{"nearest_O_Å": 0.972, "next_O_Å": 2.58, "between_those_O_Å": 2.94, "nearest_O's_metals": "Ga at 2.15 Å (5 O), In at 2.22 Å (6 O), In at 2.32 Å (6 O)", "other_H_Å": 2.355, "Bader_charge_e": 0.58}, {"nearest_O_Å": 2.328, "its_metals": "Zn at 1.60 Å (3 O), In at 2.02 Å (5 O)", "other_H_Å": 2.355, "Bader_charge_e": -0.43}]}, "end_over_the_start_eV": {"r²SCAN": 0.14, "HSE06": 0.2, "DD-PBE0": 0.21, "HISS": 0.34}, "barrier_eV": {"r²SCAN": 0.62, "HSE06": 0.7, "DD-PBE0": 0.72, "HISS": 0.87, "HSE06, relaxed": 0.7}, "barrier's_range_across_methods": {"eV": 0.25, "percent_of_their_mean": 35}, "zero-point_change_eV": -0.07, "rates": {"100 °C": {"prefactor_THz": 270.0, "log10_of_the_rate_per_second": {"r²SCAN": 6.1, "HSE06": 5.0, "DD-PBE0": 4.7, "HISS": 2.7, "HSE06, relaxed": 4.9}, "range_in_decades": 3.4, "H's_rate_over_D's": 2.6}, "250 °C": {"prefactor_THz": 120.0, "log10_of_the_rate_per_second": {"r²SCAN": 8.1, "HSE06": 7.4, "DD-PBE0": 7.1, "HISS": 5.7, "HSE06, relaxed": 7.3}, "range_in_decades": 2.4, "H's_rate_over_D's": 2.3}, "400 °C": {"prefactor_THz": 75.0, "log10_of_the_rate_per_second": {"r²SCAN": 9.2, "HSE06": 8.7, "DD-PBE0": 8.5, "HISS": 7.3, "HSE06, relaxed": 8.6}, "range_in_decades": 1.9, "H's_rate_over_D's": 2.0}}, "notes": ["At the end, relaxing in HSE06 led to another structure, with a move of 1.0 Å, so that has no value."]}, {"hop": "H₂ moves to another place", "saddles_on_the_way": 1, "H_moves_Å": [4.9, 5.27], "film's_change": {"furthest_move": "O by 0.39 Å"}, "saddle": {"its_unstable_mode_moves_most": "H", "hydrogen": [{"nearest_O_Å": 1.906, "its_metals": "Zn at 2.22 Å (3 O)", "other_H_Å": 0.743, "Bader_charge_e": 0.01}, {"nearest_O_Å": 1.942, "other_H_Å": 0.743, "Bader_charge_e": -0.04}], "atoms_within_3.5_Å_of_the_moving_H_xyz": "H 0.00 0.00 0.00; H 0.46 0.47 0.34; O -1.49 -0.55 -1.12; O 0.29 1.79 -1.58; Zn 0.12 -0.37 2.38; O -0.18 -1.98 1.39; O 1.62 0.55 1.86; Ga -1.36 -2.13 0.01; In -1.71 1.78 -0.89; Zn 0.08 0.26 -2.67; O -2.57 1.86 1.00; In 3.27 -0.25 0.69; Ga 1.91 2.54 -1.10", "imaginary_wavenumber_cm⁻¹": 410}, "end": {"hydrogen_is": "H₂", "hydrogen": [{"nearest_O_Å": 2.232, "other_H_Å": 0.748, "Bader_charge_e": 0.05}, {"nearest_O_Å": 2.118, "other_H_Å": 0.748, "Bader_charge_e": -0.07}]}, "end_over_the_start_eV": {"r²SCAN": 0.26, "HSE06": 0.29, "DD-PBE0": 0.28, "HISS": 0.32, "HSE06, relaxed": 0.28}, "barrier_eV": {"r²SCAN": 0.99, "HSE06": 0.97, "DD-PBE0": 0.96, "HISS": 0.98, "HSE06, relaxed": 0.97}, "barrier's_range_across_methods": {"eV": 0.03, "percent_of_their_mean": 3}, "zero-point_change_eV": 0.02, "rates": {"100 °C": {"prefactor_THz": 7.8, "log10_of_the_rate_per_second": {"r²SCAN": -0.5, "HSE06": -0.1, "DD-PBE0": -0.1, "HISS": -0.3, "HSE06, relaxed": -0.1}, "range_in_decades": 0.4, "H's_rate_over_D's": 1.2}, "250 °C": {"prefactor_THz": 9.2, "log10_of_the_rate_per_second": {"r²SCAN": 3.4, "HSE06": 3.7, "DD-PBE0": 3.7, "HISS": 3.6, "HSE06, relaxed": 3.7}, "range_in_decades": 0.3, "H's_rate_over_D's": 1.3}, "400 °C": {"prefactor_THz": 9.9, "log10_of_the_rate_per_second": {"r²SCAN": 5.6, "HSE06": 5.8, "DD-PBE0": 5.8, "HISS": 5.7, "HSE06, relaxed": 5.8}, "range_in_decades": 0.2, "H's_rate_over_D's": 1.3}}}]}], "note_on_the_runs": "A run of rough relaxations has up to four, with the time of all and the steps of the longest.", "run_times": ["rough r²SCAN relaxations of a search, in our DFT code, 9 runs (173 atoms): 126 to 786 s each on 8 vCPUs (AMD EPYC).", "rough r²SCAN bands, with their saddles and descents, in our DFT code, 28 runs (173 atoms): 125 to 3,018 s each on 8 vCPUs (AMD EPYC).", "r²SCAN saddle search and single point, in our DFT code, 3 runs (173 atoms): 301 to 316 s each on 8 vCPUs (AMD EPYC).", "single points in HSE06, DD-PBE0, HISS, with the search for lower states, in our DFT code, 6 runs (173 atoms): 41 to 53 s each on one H200.", "HSE06 saddle search and single point, in our DFT code, 3 runs (173 atoms): 31 to 44 s each on one H200.", "r²SCAN relaxation and single point, in our DFT code, 3 runs (173 atoms): 280 to 385 s each on 8 vCPUs (AMD EPYC).", "HSE06 relaxation and single point, in our DFT code, 3 runs (173 atoms): 23 to 29 s each on one H200.", "the whole cell's rough r²SCAN force constants, by finite differences, in our DFT code, 4 runs (173 atoms): 206 to 224 s each on one H200."]}